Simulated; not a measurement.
{"material": "Pnma MoGe₂(101) on Pnma ScAlO₃(001)", "family": "metals on semiconductors and insulators", "design": {"substrate": "ScAlO3", "film": "MoGe2", "fit": 1}, "method": "One abrupt interface between two stoichiometric slabs in vacuum, at 0 K, with the film strained to the substrate. Indices are on the axes of each space group's standard setting. Each crystal was relaxed beforehand in r²SCAN+rVV10 in VASP. The learned potential PET-MAD ranked its faces and endings, and with D3 chose the arrangement, and but for magnetic metals and some other magnets set the film's thinning and inner displacements and each slab's far face, which DFT holds as they are. r²SCAN+rVV10 in our DFT code (PAW, 480 eV, dipole correction) relaxed up to 6 Å on each side of the interface, and the same atoms of each slab alone, for up to three pairs of endings. The values are those of the pair with the highest work of separation less the cost of its two cuts, which is the potential's less what the bare slabs gain in DFT. Band edges are those of the unstrained bulk crystals in HSE06, plus any spin–orbit shift from r²SCAN in VASP, lined up by the atoms' potentials in each slab's middle, and followed to the interface along any field there.", "check_against_measurements": {"summary": "The barriers were compared with published measurements on 249 pairs, whatever face was measured and with a pair's two barriers related by its measured gap, and were 0.45 eV off for electrons and 0.53 for holes (root mean square), with the largest misses on wide gaps. Their differences between two substrates under one metal beat predicting none, though for electrons only narrowly without the gaps of over 5 eV, but those between two metals on one substrate didn't: they were 0.44 eV off against 0.38, though 70% of those measured at 0.2 eV or more had the right sign. The works were compared with those of 62 pairs, mostly from liquid drops on ceramics or glass and then raised by 28% (the median by which the solid metals' calculated surface energies exceed their liquids' measured surface tensions), and were 0.76 J/m² too high on average, most of all on nitrides, SiC and diamond, and their differences were worse than predicting none (1.04 against 0.54 J/m²). The dipole is unchecked. Where two metals' barriers were calculated to differ by 0.65 eV or more, the measured difference was typically a third of that, so a ranking of metals is the calculation's, and may not hold in real contacts. The 25 electron barriers that were calculated at 0.6 eV or less, with 1.5 eV or more for holes, were 0.5 eV too low on average. About a fifth of the library was added after this comparison: most of its magnets, ordered alloys and semimetals, every crystal of over 24 atoms, and those with Pr, Nd or a noble gas. Eleven electron barriers with those metals, seven of them Cr's, were then 0.77 eV off, or 0.43 without Cr on BN, which was 2.2 eV too low. Three more were stopped unfinished.", "properties": {"electron barrier": {"bar": "missed, with an error in a change of substrate of 0.63 eV, against a bar of 0.40 and 1.31 for predicting no change", "least_change_taken_as_resolved": "0.65 eV"}, "hole barrier": {"bar": "missed, with an error in a change of substrate of 0.80 eV, against a bar of 0.40 and 1.71 for predicting no change", "least_change_taken_as_resolved": "0.8 eV"}}, "failed": {"a barrier's change between two metals on one substrate": "an error of 0.44 eV, against a bar of 0.40 and 0.38 for predicting no change", "work of separation": "an error in a change of 1.04 J/m², against a bar of 0.45 and 0.54 for predicting no change"}}, "known_limit": "Against measurements of liquid metals on crystals with a gap, this method's works of separation did worse than predicting no change. They are those of ideal, clean faces, and can be many times the measured ones, above all on diamond, SiC and nitrides.", "warnings": ["Nothing tests how far the two crystals would react in time, or whether this interface could be grown. Other faces, endings or oxygen contents can give very different values."], "substrate": {"formula": "ScAlO3", "space_group": "Pnma", "lattice_lengths_A": [5.224, 7.183, 4.926], "face": "(001)", "cells_in_the_ending": 1, "outer_planes_before_relaxing": "O₂, O at 0.4 Å, Sc₂Al₂ at 0.9 Å, O at 1.5 Å", "on_the_relaxed_bare_face": "each element's outermost atom lies at a depth of 0.0 Å for O, 0.7 Å for Sc and 0.9 Å for Al", "hse06_gap_eV": 6.54, "r2scan_rvv10_gap_without_spin_orbit_coupling_eV": 5.15, "spin_orbit_coupling_included": false, "bare_ionisation_energy_eV": 7.71, "bare_electron_affinity_eV": 1.18}, "film": {"formula": "MoGe2", "space_group": "Pnma", "lattice_lengths_A": [6.334, 3.451, 8.56], "face": "(101)", "cells_in_the_ending": 1, "outer_planes_before_relaxing": "MoGe, Ge at 0.6 Å, Ge at 1.3 Å, MoGe at 1.8 Å", "on_the_relaxed_bare_face": "each element's outermost atom lies at a depth of 0.0 Å for Mo and 0.2 Å for Ge", "note": "The lattice lengths are the unstrained crystal's, and the bare levels the strained film's.", "bare_work_function_eV": 4.54}, "fit": "2 cells of MoGe₂(101) on 2 of ScAlO₃(001), with [010] along [010], in 75.0 Å² and 232 atoms; the film is strained by +4.1% and −1.9% in the plane and −0.6% along its normal", "values": {"electron_barrier_eV": 3.02, "hole_barrier_eV": 3.52, "work_of_separation_J_per_m2": 1.44, "shortest_distance_across_A": 2.11, "interface_dipole_eV": 0.34}, "standard_errors": {}, "definitions": {"electron_barrier_eV": "The substrate's conduction edge less the Fermi level.", "hole_barrier_eV": "The Fermi level less the substrate's valence edge.", "work_of_separation_J_per_m2": "The energy to part the interface into two relaxed slabs, with the film still strained.", "shortest_distance_across_A": "The shortest distance between an atom of the substrate and one of the film.", "interface_dipole_eV": "How far joining raises the film's levels against the substrate's, from where a common vacuum level puts them."}, "search": ["the learned potential PET-MAD, with D3's dispersion, relaxed 48 placings of 3 pairs of endings, and has a work of separation of 1.59 J/m² for this one", "ScAlO₃ ends, before relaxing and in one cell of its face, in O₂, O at 0.4 Å, Sc₂Al₂ at 0.9 Å, O at 1.5 Å", "MoGe₂ ends, before relaxing and in one cell of its face, in MoGe, Ge at 0.6 Å, Ge at 1.3 Å, MoGe at 1.8 Å"], "other_endings": ["in the same DFT with MoGe₂ ending in Ge, MoGe at 0.6 Å, MoGe at 1.4 Å, Ge at 2.0 Å, which ranks 0.17 J/m² behind: electron barrier 2.77 eV, hole barrier 3.76 eV, dipole +0.72 eV and work of separation 1.46 J/m², with a bare work function of 4.66 eV for MoGe₂ and Mo–O nearest across (its joined cell's furthest atom, of Sc, moved 0.60 Å)", "in the same DFT with MoGe₂ ending in Ge, MoGe at 0.5 Å, MoGe at 1.3 Å, Ge at 1.8 Å, which ranks 0.18 J/m² behind: electron barrier 3.43 eV, hole barrier 3.10 eV, dipole +0.20 eV and work of separation 1.44 J/m², with a bare work function of 4.81 eV for MoGe₂ and Mo–O nearest across (its joined cell's furthest atom, of Sc, moved 0.72 Å)"], "bonding": "shortest distance across 2.11 Å (Mo–O, the film's atom first); contacts within 1.17 times their covalent radii and 0.7 Å of both atoms' shortest: Mo–O 5.3 per nm² at 2.11–2.24 Å, Ge–O 1.3 per nm² at 2.13 Å, Ge–Al 2.7 per nm² at 2.71–2.73 Å, Ge–Sc 8.0 per nm² at 2.88–3.35 Å, Mo–Sc 1.3 per nm² at 3.50 Å", "structure": {"cell_A": [[0.0, 7.183, 0.0], [-10.447, 0.0, 0.0], [0.0, 0.0, 48.0]], "symbols": "O O O Sc Al Al Sc O O O O O O Sc Al Al Sc O O O O O O Sc Al Al Sc O O O O O O Sc Al Al Sc O O O O O O Sc Al Al Sc O O O O O O Sc Al Al Sc O O O O O O Sc Al Al Sc O O O O O O Sc Al Al Sc O O O O O O Sc Al Al Sc O O O O O O Sc Al Al Sc O O O O O O Sc Al Al Sc O O O O O O Sc Al Al Sc O O O O O O Sc Al Al Sc O O O O O O Sc Al Al Sc O O O O O O Sc Al Al Sc O O O O O O Sc Al Al Sc O O O Ge Mo Ge Ge Ge Mo Mo Ge Ge Ge Mo Ge Ge Mo Ge Ge Ge Mo Mo Ge Ge Ge Mo Ge Ge Mo Ge Ge Ge Mo Mo Ge Ge Ge Mo Ge Ge Mo Ge Ge Ge Mo Mo Ge Ge Ge Mo Ge Ge Mo Ge Ge Ge Mo Mo Ge Ge Ge Mo Ge Ge Mo Ge Ge Ge Mo Mo Ge Ge Ge Mo Ge", "substrate_atoms": 160, "positions_from_the_learned_potential_A": [[-4.37, 3.78, 6.75], [-4.38, 7.0, 6.75], [-2.78, 1.8, 7.05], [-0.11, 5.39, 7.42], [-2.73, 0.04, 7.6], [-2.73, 3.55, 7.6], [-4.88, 1.79, 7.48], [-2.25, 5.39, 7.62], [-1.07, 3.15, 8.49], [-1.07, 0.44, 8.49], [-3.59, 3.23, 9.18], [-3.6, 0.36, 9.18], [-4.98, 5.39, 9.42], [-2.24, 1.8, 9.89], [-5.24, 0.01, 10.01], [-5.24, 3.58, 10.01], [-3.0, 5.39, 10.19], [-0.23, 1.8, 10.61], [-1.58, 4.05, 10.98], [-1.58, 6.72, 10.98], [-4.21, 4.05, 11.55], [-4.21, 6.72, 11.55], [-2.84, 1.8, 11.9], [-0.36, 5.39, 12.39], [-2.61, 0.0, 12.49], [-2.61, 3.59, 12.49], [-4.86, 1.8, 12.59], [-2.39, 5.39, 13.07], [-1.02, 3.16, 13.43], [-1.02, 0.43, 13.43], [-3.63, 3.16, 14.01], [-3.63, 0.43, 14.01], [-5.0, 5.39, 14.37], [-2.25, 1.8, 14.85], [-5.22, 0.0, 14.95], [-5.22, 3.59, 14.95], [-2.98, 5.39, 15.06], [-0.22, 1.8, 15.54], [-1.59, 4.03, 15.89], [-1.59, 6.75, 15.89], [-4.21, 4.03, 16.47], [-4.21, 6.75, 16.47], [-2.84, 1.8, 16.83], [-0.36, 5.39, 17.31], [-2.61, 0.0, 17.41], [-2.61, 3.59, 17.41], [-4.86, 1.8, 17.52], [-2.39, 5.39, 18.0], [-1.02, 3.16, 18.36], [-1.02, 0.43, 18.36], [-3.63, 3.16, 18.94], [-3.63, 0.43, 18.94], [-5.0, 5.39, 19.29], [-2.25, 1.8, 19.77], [-5.22, 0.0, 19.88], [-5.22, 3.59, 19.88], [-2.98, 5.39, 19.98], [-0.22, 1.8, 20.46], [-1.6, 4.02, 20.81], [-1.59, 6.75, 20.81], [-4.19, 4.04, 21.4], [-4.19, 6.74, 21.41], [-2.88, 1.79, 21.84], [-0.35, 5.39, 22.19], [-2.61, 7.17, 22.32], [-2.62, 3.6, 22.32], [-4.93, 1.8, 22.41], [-2.36, 5.39, 22.9], [-1.01, 3.15, 23.22], [-1.0, 0.41, 23.23], [-3.63, 3.23, 23.98], [-3.59, 0.33, 24.04], [-4.98, 5.38, 24.45], [-2.3, 1.83, 24.68], [-5.35, 0.04, 24.73], [-5.36, 3.54, 24.72], [-2.92, 5.43, 24.83], [-0.29, 1.8, 25.25], [-1.59, 4.09, 25.57], [-1.48, 6.79, 25.74], [-9.6, 3.78, 6.75], [-9.6, 7.0, 6.75], [-8.01, 1.8, 7.05], [-5.34, 5.39, 7.42], [-7.96, 0.04, 7.6], [-7.96, 3.55, 7.6], [-10.1, 1.79, 7.48], [-7.47, 5.39, 7.62], [-6.29, 3.15, 8.49], [-6.29, 0.44, 8.49], [-8.82, 3.23, 9.18], [-8.82, 0.36, 9.18], [-10.2, 5.39, 9.42], [-7.46, 1.8, 9.89], [-0.02, 0.01, 10.01], [-0.02, 3.58, 10.01], [-8.22, 5.39, 10.19], [-5.46, 1.8, 10.61], [-6.81, 4.05, 10.98], [-6.81, 6.72, 10.98], [-9.43, 4.05, 11.55], [-9.43, 6.72, 11.55], [-8.06, 1.8, 11.9], [-5.59, 5.39, 12.39], [-7.84, 0.0, 12.49], [-7.84, 3.59, 12.49], [-10.08, 1.8, 12.59], [-7.61, 5.39, 13.07], [-6.24, 3.16, 13.43], [-6.24, 0.43, 13.43], [-8.85, 3.16, 14.01], [-8.85, 0.43, 14.01], [-10.22, 5.39, 14.37], [-7.47, 1.8, 14.85], [0.0, 0.0, 14.95], [0.0, 3.59, 14.95], [-8.2, 5.39, 15.06], [-5.45, 1.8, 15.54], [-6.82, 4.03, 15.89], [-6.82, 6.75, 15.89], [-9.43, 4.03, 16.47], [-9.43, 6.75, 16.47], [-8.06, 1.8, 16.83], [-5.59, 5.39, 17.31], [-7.84, 0.0, 17.41], [-7.84, 3.59, 17.41], [-10.08, 1.8, 17.52], [-7.61, 5.39, 18.0], [-6.24, 3.16, 18.36], [-6.24, 0.43, 18.36], [-8.85, 3.16, 18.94], [-8.85, 0.43, 18.94], [-10.22, 5.39, 19.29], [-7.47, 1.8, 19.77], [0.0, 0.0, 19.88], [0.0, 3.59, 19.88], [-8.2, 5.39, 19.98], [-5.45, 1.8, 20.46], [-6.84, 4.04, 20.81], [-6.83, 6.73, 20.82], [-9.43, 4.01, 21.44], [-9.43, 6.77, 21.44], [-8.04, 1.8, 21.78], [-5.62, 5.38, 22.23], [-7.81, 0.01, 22.4], [-7.82, 3.58, 22.39], [-10.04, 1.79, 22.41], [-7.6, 5.39, 23.0], [-6.14, 3.3, 23.12], [-6.13, 0.28, 23.14], [-8.81, 3.13, 23.97], [-8.78, 0.48, 23.97], [-10.1, 5.38, 24.22], [-7.67, 1.81, 25.37], [-10.4, 7.14, 24.67], [-0.02, 3.62, 24.7], [-8.01, 5.32, 25.04], [-5.56, 1.78, 25.21], [-6.83, 3.82, 25.77], [-6.76, 6.86, 25.85], [-6.56, 1.5, 41.25], [-4.79, 6.9, 41.19], [-2.21, 6.89, 40.74], [-9.5, 1.5, 40.22], [-3.71, 1.51, 39.7], [-7.61, 6.89, 39.63], [-1.33, 1.5, 38.82], [-5.2, 6.89, 38.68], [-9.9, 6.89, 38.42], [-6.97, 1.5, 37.74], [-4.17, 1.5, 37.07], [-2.16, 6.89, 37.03], [-10.32, 1.51, 36.4], [-8.34, 6.89, 36.31], [-5.56, 6.88, 35.72], [-2.59, 1.51, 35.05], [-7.32, 1.51, 34.69], [-0.74, 6.9, 34.59], [-4.93, 1.5, 33.78], [-8.81, 6.89, 33.68], [-3.09, 6.89, 33.32], [-0.11, 1.51, 32.65], [-7.78, 1.51, 32.06], [-5.81, 6.9, 31.98], [-3.52, 1.52, 31.33], [-1.52, 6.89, 31.33], [-9.15, 6.91, 30.66], [-6.21, 1.53, 29.94], [-0.49, 1.47, 29.69], [-4.4, 6.91, 29.54], [-8.48, 1.56, 28.75], [-2.06, 6.83, 28.77], [-6.66, 6.9, 27.99], [-3.52, 1.48, 27.6], [-0.86, 1.18, 27.18], [-9.3, 6.85, 27.18], [-6.56, 5.1, 41.25], [-4.79, 3.3, 41.19], [-2.21, 3.3, 40.74], [-9.5, 5.09, 40.22], [-3.71, 5.1, 39.7], [-7.61, 3.3, 39.63], [-1.33, 5.1, 38.82], [-5.2, 3.3, 38.68], [-9.9, 3.3, 38.42], [-6.97, 5.1, 37.74], [-4.17, 5.09, 37.07], [-2.16, 3.3, 37.03], [-10.32, 5.1, 36.4], [-8.34, 3.3, 36.31], [-5.56, 3.29, 35.72], [-2.59, 5.1, 35.05], [-7.32, 5.1, 34.69], [-0.74, 3.3, 34.59], [-4.93, 5.1, 33.78], [-8.81, 3.3, 33.68], [-3.09, 3.3, 33.32], [-0.11, 5.11, 32.65], [-7.78, 5.1, 32.06], [-5.8, 3.3, 31.97], [-3.53, 5.08, 31.34], [-1.51, 3.29, 31.26], [-9.18, 3.3, 30.69], [-6.2, 5.11, 29.96], [-0.48, 5.09, 29.73], [-4.33, 3.3, 29.49], [-8.51, 5.11, 28.84], [-1.93, 3.28, 28.56], [-6.65, 3.37, 28.08], [-3.7, 5.12, 27.63], [-0.88, 5.26, 27.16], [-9.58, 3.35, 27.26]], "relaxed_positions_A": [[-4.37, 3.78, 6.75], [-4.38, 7.0, 6.75], [-2.78, 1.8, 7.05], [-0.11, 5.39, 7.42], [-2.73, 0.04, 7.6], [-2.73, 3.55, 7.6], [-4.88, 1.79, 7.48], [-2.25, 5.39, 7.62], [-1.07, 3.15, 8.49], [-1.07, 0.44, 8.49], [-3.59, 3.23, 9.18], [-3.6, 0.36, 9.18], [-4.98, 5.39, 9.42], [-2.24, 1.8, 9.89], [-5.24, 0.01, 10.01], [-5.24, 3.58, 10.01], [-3.0, 5.39, 10.19], [-0.23, 1.8, 10.61], [-1.58, 4.05, 10.98], [-1.58, 6.72, 10.98], [-4.21, 4.05, 11.55], [-4.21, 6.72, 11.55], [-2.84, 1.8, 11.9], [-0.36, 5.39, 12.39], [-2.61, 0.0, 12.49], [-2.61, 3.59, 12.49], [-4.86, 1.8, 12.59], [-2.39, 5.39, 13.07], [-1.02, 3.16, 13.43], [-1.02, 0.43, 13.43], [-3.63, 3.16, 14.01], [-3.63, 0.43, 14.01], [-5.0, 5.39, 14.37], [-2.25, 1.8, 14.85], [-5.22, 0.0, 14.95], [-5.22, 3.59, 14.95], [-2.98, 5.39, 15.06], [-0.22, 1.8, 15.54], [-1.59, 4.03, 15.89], [-1.59, 6.75, 15.89], [-4.21, 4.03, 16.47], [-4.21, 6.75, 16.47], [-2.84, 1.8, 16.83], [-0.36, 5.39, 17.31], [-2.61, 0.0, 17.41], [-2.61, 3.59, 17.41], [-4.86, 1.8, 17.52], [-2.39, 5.39, 18.0], [-1.02, 3.16, 18.36], [-1.02, 0.43, 18.36], [-3.63, 3.16, 18.94], [-3.63, 0.43, 18.94], [-5.0, 5.39, 19.29], [-2.25, 1.8, 19.77], [-5.22, 0.0, 19.88], [-5.22, 3.59, 19.88], [-2.98, 5.39, 19.98], [-0.22, 1.8, 20.46], [-1.6, 4.02, 20.79], [-1.6, 6.75, 20.79], [-4.18, 4.04, 21.38], [-4.18, 6.73, 21.4], [-2.87, 1.79, 21.81], [-0.34, 5.38, 22.2], [-2.61, 7.17, 22.32], [-2.62, 3.61, 22.31], [-4.91, 1.8, 22.43], [-2.36, 5.38, 22.89], [-1.01, 3.15, 23.19], [-1.0, 0.41, 23.22], [-3.64, 3.21, 23.93], [-3.59, 0.35, 24.0], [-4.98, 5.38, 24.39], [-2.26, 1.84, 24.6], [-5.35, 0.03, 24.72], [-5.35, 3.54, 24.71], [-2.92, 5.44, 24.85], [-0.28, 1.79, 25.25], [-1.58, 4.07, 25.54], [-1.5, 6.79, 25.73], [-9.6, 3.78, 6.75], [-9.6, 7.0, 6.75], [-8.01, 1.8, 7.05], [-5.34, 5.39, 7.42], [-7.96, 0.04, 7.6], [-7.96, 3.55, 7.6], [-10.1, 1.79, 7.48], [-7.47, 5.39, 7.62], [-6.29, 3.15, 8.49], [-6.29, 0.44, 8.49], [-8.82, 3.23, 9.18], [-8.82, 0.36, 9.18], [-10.2, 5.39, 9.42], [-7.46, 1.8, 9.89], [-0.02, 0.01, 10.01], [-0.02, 3.58, 10.01], [-8.22, 5.39, 10.19], [-5.46, 1.8, 10.61], [-6.81, 4.05, 10.98], [-6.81, 6.72, 10.98], [-9.43, 4.05, 11.55], [-9.43, 6.72, 11.55], [-8.06, 1.8, 11.9], [-5.59, 5.39, 12.39], [-7.84, 0.0, 12.49], [-7.84, 3.59, 12.49], [-10.08, 1.8, 12.59], [-7.61, 5.39, 13.07], [-6.24, 3.16, 13.43], [-6.24, 0.43, 13.43], [-8.85, 3.16, 14.01], [-8.85, 0.43, 14.01], [-10.22, 5.39, 14.37], [-7.47, 1.8, 14.85], [0.0, 0.0, 14.95], [0.0, 3.59, 14.95], [-8.2, 5.39, 15.06], [-5.45, 1.8, 15.54], [-6.82, 4.03, 15.89], [-6.82, 6.75, 15.89], [-9.43, 4.03, 16.47], [-9.43, 6.75, 16.47], [-8.06, 1.8, 16.83], [-5.59, 5.39, 17.31], [-7.84, 0.0, 17.41], [-7.84, 3.59, 17.41], [-10.08, 1.8, 17.52], [-7.61, 5.39, 18.0], [-6.24, 3.16, 18.36], [-6.24, 0.43, 18.36], [-8.85, 3.16, 18.94], [-8.85, 0.43, 18.94], [-10.22, 5.39, 19.29], [-7.47, 1.8, 19.77], [0.0, 0.0, 19.88], [0.0, 3.59, 19.88], [-8.2, 5.39, 19.98], [-5.45, 1.8, 20.46], [-6.84, 4.04, 20.79], [-6.84, 6.73, 20.8], [-9.43, 4.02, 21.42], [-9.43, 6.76, 21.43], [-8.04, 1.79, 21.76], [-5.62, 5.38, 22.25], [-7.81, 0.0, 22.39], [-7.82, 3.58, 22.39], [-10.03, 1.79, 22.42], [-7.6, 5.38, 23.0], [-6.14, 3.3, 23.11], [-6.14, 0.28, 23.13], [-8.81, 3.12, 23.92], [-8.79, 0.48, 23.94], [-10.11, 5.38, 24.2], [-7.65, 1.8, 25.35], [-10.41, 7.15, 24.67], [-0.0, 3.61, 24.68], [-8.04, 5.33, 25.06], [-5.53, 1.78, 25.2], [-6.83, 3.81, 25.75], [-6.76, 6.86, 25.83], [-6.55, 1.53, 41.28], [-4.78, 6.92, 41.22], [-2.2, 6.92, 40.76], [-9.48, 1.53, 40.24], [-3.69, 1.53, 39.72], [-7.6, 6.92, 39.65], [-1.32, 1.53, 38.84], [-5.19, 6.91, 38.7], [-9.89, 6.91, 38.44], [-6.96, 1.53, 37.76], [-4.16, 1.53, 37.1], [-2.15, 6.92, 37.06], [-10.31, 1.53, 36.42], [-8.33, 6.92, 36.33], [-5.55, 6.9, 35.74], [-2.58, 1.54, 35.08], [-7.31, 1.53, 34.71], [-0.73, 6.92, 34.62], [-4.92, 1.53, 33.81], [-8.79, 6.91, 33.71], [-3.07, 6.91, 33.34], [-0.1, 1.54, 32.68], [-7.81, 1.54, 32.07], [-5.8, 6.93, 31.97], [-3.55, 1.53, 31.33], [-1.53, 6.91, 31.33], [-9.21, 6.94, 30.71], [-6.28, 1.55, 29.93], [-0.51, 1.5, 29.68], [-4.47, 6.93, 29.52], [-8.53, 1.58, 28.73], [-2.1, 6.82, 28.77], [-6.72, 6.9, 27.96], [-3.54, 1.51, 27.68], [-0.99, 1.25, 27.18], [-9.31, 6.89, 27.16], [-6.55, 5.12, 41.28], [-4.78, 3.33, 41.22], [-2.2, 3.32, 40.76], [-9.48, 5.12, 40.24], [-3.69, 5.12, 39.72], [-7.6, 3.32, 39.65], [-1.32, 5.12, 38.84], [-5.19, 3.32, 38.7], [-9.89, 3.32, 38.44], [-6.96, 5.12, 37.76], [-4.16, 5.12, 37.1], [-2.15, 3.33, 37.06], [-10.31, 5.12, 36.42], [-8.33, 3.32, 36.33], [-5.55, 3.31, 35.74], [-2.58, 5.13, 35.08], [-7.31, 5.12, 34.71], [-0.73, 3.33, 34.62], [-4.92, 5.12, 33.81], [-8.79, 3.32, 33.71], [-3.07, 3.32, 33.34], [-0.1, 5.13, 32.68], [-7.8, 5.12, 32.08], [-5.8, 3.33, 31.97], [-3.56, 5.11, 31.35], [-1.53, 3.32, 31.28], [-9.23, 3.32, 30.72], [-6.28, 5.13, 29.97], [-0.51, 5.11, 29.73], [-4.41, 3.33, 29.48], [-8.57, 5.14, 28.86], [-1.97, 3.34, 28.59], [-6.72, 3.41, 28.05], [-3.74, 5.14, 27.59], [-0.88, 5.25, 27.15], [-9.5, 3.4, 27.21]], "largest_force_eV_per_A": 0.048}, "run_times": ["structure search with the learned potential PET-MAD and D3 (232 atoms): 560 s on 16 vCPUs (Intel Xeon).", "r²SCAN+rVV10 potentials and edges of a bulk crystal in our DFT code (20 atoms): 5 s on 16 vCPUs (AMD EPYC).", "HSE06 band edges of a bulk crystal in our DFT code (20 atoms): 11 s on 16 vCPUs (AMD EPYC).", "r²SCAN+rVV10 relaxation of a slab in our DFT code, 7 runs (72 to 232 atoms): 178 to 2,156 s each on 16 vCPUs (Intel Xeon).", "r²SCAN+rVV10 single point of a slab in our DFT code, 3 runs (232 atoms): 543 to 797 s each on 60 vCPUs (AMD EPYC, Intel Xeon).", "r²SCAN+rVV10 single point of a slab in our DFT code, 4 runs (72 to 160 atoms): 144 to 374 s each on 16 vCPUs (Intel Xeon)."]}